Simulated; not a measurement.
{"series": "Pairs of a vacancy of In with a defect on a site of In in In0.5Ga0.5As ordered in (001) planes, at the charge 0", "what_changes": "the partner", "about": "These values are gathered from the members' own records, and the series may have further members that aren't given here. A pair of members is compared in the methods that have both. The methods disagree on it if two put it in opposite orders, each by more than any stated margin, and it's otherwise too close to tell if one is within that margin. Signs are counted likewise. A percentage is null where the mean size is within the margin. Agreement between methods doesn't show that they're right.", "quantities": [{"quantity": "the relaxation volume, in Å³", "methods_and_checks": ["Plane-wave PAW DFT, from supercells' stresses, with each method on its own lattice. Against measurements, and as a share of their mean size, HSE06 missed the volumes of 12 dopants in Si, Ge, GaAs and diamond by 20% on average, the pressure shifts of 16 levels in Si, Ge, GaAs and InP by 19%, and the traceless dipoles of 6 defects in Si and diamond by 26%, with every clear sign right. Most of those levels' shifts are largely the band's own. No other host was checked, and so no oxide or nitride."], "members": [{"member": "Si on a site of In", "HSE06": -35.8, "DD-r²SCAN": -35.8, "r²SCAN": -37.5}, {"member": "Sn on a site of In", "HSE06": -21.5, "DD-r²SCAN": -21.6, "r²SCAN": -23.2}], "agreement": {"margin": 0.7, "all methods": {"on_each_member's_sign": {"agree": 2, "disagree": 0}, "on_each_pair's_order": {"agree": 1, "disagree": 0}}, "DD-r²SCAN against HSE06": {"on_each_member's_sign": {"agree": 2, "disagree": 0}, "on_each_pair's_order": {"agree": 1, "disagree": 0}, "mean_difference": -0.05, "mean_absolute_difference_as_percent_of_the_mean_size": 0.2, "mean_absolute_difference_in_changes_between_members_as_percent_of_their_mean_size": 0.7}, "r²SCAN against HSE06": {"on_each_member's_sign": {"agree": 2, "disagree": 0}, "on_each_pair's_order": {"agree": 1, "disagree": 0}, "mean_difference": -1.7, "mean_absolute_difference_as_percent_of_the_mean_size": 5.9, "mean_absolute_difference_in_changes_between_members_as_percent_of_their_mean_size": 0.0}}}]}